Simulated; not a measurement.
{"series": "Guests on sites of Ga at the antiphase boundary on (1 1 0) in zinc-blende GaP", "what_changes": "the guest", "about": "These values are gathered from the members' own records, and the series may have further members that aren't given here. A pair of members is compared in the methods that have both. The methods disagree on it if two put it in opposite orders, each by more than any stated margin, and it's otherwise too close to tell if one is within that margin. Signs are counted likewise. A percentage is null where the mean size is within the margin. Agreement between methods doesn't show that they're right.", "quantities": [{"quantity": "the segregation energy on the site nearest the fault's middle, in eV", "methods_and_checks": ["Each energy is against a site far from the fault, and is negative where the fault binds the guest. r²SCAN relaxed a member in VASP 6.6.1, with plane waves and PAW, and any other functional is a single point on that structure, scaled to its own volume but for HSE06, which had one k-point and adds r²SCAN's change from that to its mesh. No segregation energy has been checked against a measurement. Any checks and tests that are quoted were made in another program, our DFT code, on like cells. On 33 cases in semiconductors, the two programs' segregation energies differed on average by 0.005 eV (2%) in r²SCAN and 0.004 (2%) in HSE06, and at most by 0.04 of 1.5 eV."], "members": [{"member": "Be on a site of Ga, at a charge of −1", "r2SCAN": 0.302, "HSE06": 0.298, "PBEsol": 0.262}, {"member": "B on a site of Ga, neutral", "note": "The two farthest sites differ by 0.097 eV, or 48% of the largest energy near the fault, so the reference is that uncertain.", "r2SCAN": -0.201, "HSE06": -0.195, "PBEsol": -0.131}, {"member": "C on a site of Ga, at a charge of +1", "note": "The two farthest sites differ by 0.142 eV, or 16% of the largest energy near the fault, so the reference is that uncertain.", "r2SCAN": -0.863, "HSE06": -0.839, "PBEsol": -0.693}, {"member": "Mg on a site of Ga, at a charge of −1", "note": "The two farthest sites differ by 0.076 eV, or 12% of the largest energy near the fault, so the reference is that uncertain.", "r2SCAN": 0.638, "HSE06": 0.629, "PBEsol": 0.532}, {"member": "Al on a site of Ga, neutral", "r2SCAN": 0.329, "HSE06": 0.305, "PBEsol": 0.297}, {"member": "Si on a site of Ga, at a charge of +1", "note": "The two farthest sites differ by 0.056 eV, or 41% of the largest energy near the fault, so the reference is that uncertain.", "r2SCAN": -0.136, "HSE06": -0.15, "PBEsol": -0.087}, {"member": "Ca on a site of Ga, at a charge of −1", "note": "The two farthest sites differ by 0.199 eV, or 53% of the largest energy near the fault, so the reference is that uncertain.", "r2SCAN": 0.374, "HSE06": 0.464, "PBEsol": 0.074}, {"member": "Sc on a site of Ga, neutral", "note": "The two farthest sites differ by 0.071 eV, or 9% of the largest energy near the fault, so the reference is that uncertain.", "r2SCAN": 0.789, "HSE06": 0.793, "PBEsol": 0.719}, {"member": "Ti on a site of Ga, at a charge of +1", "r2SCAN": 0.615, "HSE06": 0.545, "PBEsol": 0.648}, {"member": "Mn on a site of Ga, at a charge of −1", "note": "The two farthest sites differ by 0.054 eV, or 11% of the largest energy near the fault, so the reference is that uncertain.", "r2SCAN": 0.479, "HSE06": 0.529, "PBEsol": 0.377}, {"member": "Zn on a site of Ga, at a charge of −1", "note": "The two farthest sites differ by 0.029 eV, or 12% of the largest energy near the fault, so the reference is that uncertain.", "r2SCAN": 0.249, "HSE06": 0.273, "PBEsol": 0.2}, {"member": "Ge on a site of Ga, at a charge of +1", "note": "The two farthest sites differ by 0.038 eV, or 9% of the largest energy near the fault, so the reference is that uncertain.", "r2SCAN": -0.409, "HSE06": -0.398, "PBEsol": -0.34}, {"member": "As on a site of Ga, neutral", "note": "The two farthest sites differ by 0.104 eV, or 18% of the largest energy near the fault, so the reference is that uncertain.", "r2SCAN": -0.568, "HSE06": -0.592, "PBEsol": -0.487}, {"member": "Y on a site of Ga, neutral", "note": "The two farthest sites differ by 0.135 eV, or 19% of the largest energy near the fault, so the reference is that uncertain.", "r2SCAN": 0.722, "HSE06": 0.792, "PBEsol": 0.468}, {"member": "Zr on a site of Ga, at a charge of +1", "note": "The two farthest sites differ by 0.033 eV, or 6% of the largest energy near the fault, so the reference is that uncertain.", "r2SCAN": 0.577, "HSE06": 0.583, "PBEsol": 0.341}, {"member": "Cd on a site of Ga, at a charge of −1", "note": "The two farthest sites differ by 0.092 eV, or 37% of the largest energy near the fault, so the reference is that uncertain.", "r2SCAN": 0.246, "HSE06": 0.264, "PBEsol": 0.179}, {"member": "In on a site of Ga, neutral", "note": "The two farthest sites differ by 0.055 eV, or 65% of the largest energy near the fault, so the reference is that uncertain.", "r2SCAN": 0.031, "HSE06": 0.033, "PBEsol": 0.013}, {"member": "Sn on a site of Ga, at a charge of +1", "r2SCAN": -0.325, "HSE06": -0.324, "PBEsol": -0.287}, {"member": "Sb on a site of Ga, neutral", "note": "The two farthest sites differ by 0.224 eV, or 31% of the largest energy near the fault, so the reference is that uncertain.", "r2SCAN": -0.731, "HSE06": -0.831, "PBEsol": -0.701}, {"member": "Tl on a site of Ga, neutral", "note": "The two farthest sites differ by 0.069 eV, or 26% of the largest energy near the fault, so the reference is that uncertain.", "r2SCAN": -0.27, "HSE06": -0.25, "PBEsol": -0.238}], "agreement": {"margin": 0.01, "all methods": {"on_each_member's_sign": {"agree": 20, "disagree": 0}, "on_each_pair's_order": {"agree": 177, "disagree": 9, "too_close_to_tell": 4}}, "HSE06 against r2SCAN": {"on_each_member's_sign": {"agree": 20, "disagree": 0}, "on_each_pair's_order": {"agree": 185, "disagree": 1, "too_close_to_tell": 4}, "mean_difference": 0.00405, "mean_absolute_difference_as_percent_of_the_mean_size": 6.4, "mean_absolute_difference_in_changes_between_members_as_percent_of_their_mean_size": 7.7}, "PBEsol against r2SCAN": {"on_each_member's_sign": {"agree": 20, "disagree": 0}, "on_each_pair's_order": {"agree": 180, "disagree": 8, "too_close_to_tell": 2}, "mean_difference": -0.0351, "mean_absolute_difference_as_percent_of_the_mean_size": 20.8, "mean_absolute_difference_in_changes_between_members_as_percent_of_their_mean_size": 22.9}}}, {"quantity": "the segregation energy on the next site, 2.9 Å from the fault's middle, in eV", "methods_and_checks": ["Each energy is against a site far from the fault, and is negative where the fault binds the guest. r²SCAN relaxed a member in VASP 6.6.1, with plane waves and PAW, and any other functional is a single point on that structure, scaled to its own volume but for HSE06, which had one k-point and adds r²SCAN's change from that to its mesh. No segregation energy has been checked against a measurement. Any checks and tests that are quoted were made in another program, our DFT code, on like cells. On 33 cases in semiconductors, the two programs' segregation energies differed on average by 0.005 eV (2%) in r²SCAN and 0.004 (2%) in HSE06, and at most by 0.04 of 1.5 eV."], "members": [{"member": "Be on a site of Ga, at a charge of −1", "r2SCAN": 0.021, "HSE06": 0.021, "PBEsol": 0.027}, {"member": "B on a site of Ga, neutral", "note": "The two farthest sites differ by 0.097 eV, or 48% of the largest energy near the fault, so the reference is that uncertain.", "r2SCAN": 0.16, "HSE06": 0.169, "PBEsol": 0.166}, {"member": "C on a site of Ga, at a charge of +1", "note": "The two farthest sites differ by 0.142 eV, or 16% of the largest energy near the fault, so the reference is that uncertain.", "r2SCAN": 0.196, "HSE06": 0.226, "PBEsol": 0.203}, {"member": "Mg on a site of Ga, at a charge of −1", "note": "The two farthest sites differ by 0.076 eV, or 12% of the largest energy near the fault, so the reference is that uncertain.", "r2SCAN": -0.144, "HSE06": -0.147, "PBEsol": -0.145}, {"member": "Al on a site of Ga, neutral", "r2SCAN": 0.012, "HSE06": 0.009, "PBEsol": 0.011}, {"member": "Si on a site of Ga, at a charge of +1", "note": "The two farthest sites differ by 0.056 eV, or 41% of the largest energy near the fault, so the reference is that uncertain.", "r2SCAN": 0.118, "HSE06": 0.122, "PBEsol": 0.117}, {"member": "Ca on a site of Ga, at a charge of −1", "note": "The two farthest sites differ by 0.199 eV, or 53% of the largest energy near the fault, so the reference is that uncertain.", "r2SCAN": -0.354, "HSE06": -0.34, "PBEsol": -0.344}, {"member": "Sc on a site of Ga, neutral", "note": "The two farthest sites differ by 0.071 eV, or 9% of the largest energy near the fault, so the reference is that uncertain.", "r2SCAN": -0.173, "HSE06": -0.165, "PBEsol": -0.166}, {"member": "Ti on a site of Ga, at a charge of +1", "r2SCAN": -0.08, "HSE06": -0.061, "PBEsol": -0.072}, {"member": "Mn on a site of Ga, at a charge of −1", "note": "The two farthest sites differ by 0.054 eV, or 11% of the largest energy near the fault, so the reference is that uncertain.", "r2SCAN": -0.125, "HSE06": -0.133, "PBEsol": -0.113}, {"member": "Zn on a site of Ga, at a charge of −1", "note": "The two farthest sites differ by 0.029 eV, or 12% of the largest energy near the fault, so the reference is that uncertain.", "r2SCAN": -0.068, "HSE06": -0.078, "PBEsol": -0.062}, {"member": "Ge on a site of Ga, at a charge of +1", "note": "The two farthest sites differ by 0.038 eV, or 9% of the largest energy near the fault, so the reference is that uncertain.", "r2SCAN": 0.058, "HSE06": 0.066, "PBEsol": 0.059}, {"member": "As on a site of Ga, neutral", "note": "The two farthest sites differ by 0.104 eV, or 18% of the largest energy near the fault, so the reference is that uncertain.", "r2SCAN": -0.285, "HSE06": -0.297, "PBEsol": -0.243}, {"member": "Y on a site of Ga, neutral", "note": "The two farthest sites differ by 0.135 eV, or 19% of the largest energy near the fault, so the reference is that uncertain.", "r2SCAN": -0.284, "HSE06": -0.272, "PBEsol": -0.269}, {"member": "Zr on a site of Ga, at a charge of +1", "note": "The two farthest sites differ by 0.033 eV, or 6% of the largest energy near the fault, so the reference is that uncertain.", "r2SCAN": -0.138, "HSE06": -0.127, "PBEsol": -0.128}, {"member": "Cd on a site of Ga, at a charge of −1", "note": "The two farthest sites differ by 0.092 eV, or 37% of the largest energy near the fault, so the reference is that uncertain.", "r2SCAN": -0.162, "HSE06": -0.163, "PBEsol": -0.151}, {"member": "In on a site of Ga, neutral", "note": "The two farthest sites differ by 0.055 eV, or 65% of the largest energy near the fault, so the reference is that uncertain.", "r2SCAN": -0.085, "HSE06": -0.084, "PBEsol": -0.075}, {"member": "Sn on a site of Ga, at a charge of +1", "r2SCAN": -0.019, "HSE06": -0.014, "PBEsol": -0.014}, {"member": "Sb on a site of Ga, neutral", "note": "The two farthest sites differ by 0.224 eV, or 31% of the largest energy near the fault, so the reference is that uncertain.", "r2SCAN": -0.488, "HSE06": -0.496, "PBEsol": -0.446}, {"member": "Tl on a site of Ga, neutral", "note": "The two farthest sites differ by 0.069 eV, or 26% of the largest energy near the fault, so the reference is that uncertain.", "r2SCAN": -0.12, "HSE06": -0.115, "PBEsol": -0.108}], "agreement": {"margin": 0.01, "all methods": {"on_each_member's_sign": {"agree": 19, "disagree": 0, "too_close_to_tell": 1}, "on_each_pair's_order": {"agree": 180, "disagree": 2, "too_close_to_tell": 8}}, "HSE06 against r2SCAN": {"on_each_member's_sign": {"agree": 19, "disagree": 0, "too_close_to_tell": 1}, "on_each_pair's_order": {"agree": 181, "disagree": 1, "too_close_to_tell": 8}, "mean_difference": 0.00405, "mean_absolute_difference_as_percent_of_the_mean_size": 5.5, "mean_absolute_difference_in_changes_between_members_as_percent_of_their_mean_size": 6.1}, "PBEsol against r2SCAN": {"on_each_member's_sign": {"agree": 20, "disagree": 0}, "on_each_pair's_order": {"agree": 183, "disagree": 0, "too_close_to_tell": 7}, "mean_difference": 0.0103, "mean_absolute_difference_as_percent_of_the_mean_size": 6.9, "mean_absolute_difference_in_changes_between_members_as_percent_of_their_mean_size": 5.7}}}]}